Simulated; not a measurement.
{"formula": "Ra2B2O5", "space_group": "P-1", "property": "Bader charges", "method": {"name": "r²SCAN, with Bader's analysis of the density", "program": "our DFT code", "known_error": "In our tests on over 100 crystals, our DFT code's and VASP's mean charges of an element differed by 0.01 e in the median, and by about 0.3 e at most, in perchlorates, where our DFT code's match a calculation with all the electrons."}, "notes": ["Sites are numbered by element in the order of the structure's list, and are given only where an element's atoms differ by 0.05 e or more.", "A Bader charge is not an oxidation state: in a salt it's usually smaller, and in an alloy it also counts how the atoms share the space.", "Our own script averages the atoms' charges, and gives any maximum of the density on a bond between two like atoms of a non-metal or metalloid to those atoms.", "The values leave out spin–orbit coupling.", "The remaining notes are on the crystal's structure and ground state.", "Nearly all the compounds of Ra from which the hull is built are copies of like elements' compounds, so a missing competing phase is likelier than usual.", "The gap in r²SCAN is typically 20 to 30% too narrow, by our tests."], "structure": {"cell": {"a": 4.553, "b": 6.473, "c": 10.43, "alpha": 78.38, "beta": 88.46, "gamma": 86.89}, "sites": [["Ra", "2i", 0.22, 0.1871, 0.0707], ["Ra", "2i", 0.259, 0.7193, 0.5838], ["B", "2i", 0.3083, 0.6197, 0.2094], ["B", "2i", 0.332, 0.1421, 0.6899], ["O", "2i", 0.2015, 0.4258, 0.2546], ["O", "2i", 0.223, 0.1541, 0.5679], ["O", "2i", 0.2827, 0.7317, 0.0855], ["O", "2i", 0.2838, 0.9843, 0.7936], ["O", "2i", 0.472, 0.6936, 0.3055]], "relaxed_in": "r²SCAN", "starting_structure": "a guess, made by putting other elements into another crystal's structure, with its cell estimated from like compounds, by learned potentials and a fit to DFT's volumes"}, "values": {"mean_charges_e": {"Ra": 1.67, "B": 2.39, "O": -1.63}, "charges_of_unlike_sites_e": {"O1": -1.62, "O2": -1.61, "O3": -1.62, "O4": -1.62, "O5": -1.66}, "mean_basin_volumes_Å3": {"Ra": 29.2, "B": 1.8, "O": 17.6}}, "ground_state": {"method": "r²SCAN", "program": "our DFT code", "energy_above_hull_meV_per_atom": 0, "magnetic_order": "none"}, "run_times": {"this_property": ["Our DFT code, r²SCAN single point with Bader charges (18 atoms, 120 k-points): 11 s on 16 vCPUs (AMD EPYC)."]}}